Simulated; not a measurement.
{"formula": "Fe3Al9Si", "space_group": "P6_3/mmc", "property": "magnetocrystalline anisotropy and orbital moments", "method": {"name": "r²SCAN with spin–orbit coupling, in the projected form, by second variation, summed by tetrahedra, without the spins' canting", "program": "dft", "known_error": "On 20 ferromagnetic metals in our tests, given their measured structures and orders, it had the measured easy direction for 16 and the anisotropy constant within a factor of two for 10, but another order can reverse its sign. r²SCAN has no unique form for spins that can tilt. On 60 random magnets with small cells, in the DFT code but with smearing, older PAW data and coarser k-meshes, the spin–orbit part in its multicollinear form, which we trust less, differed from the projected form's by a median of 21%, and had the other sign for 6."}, "notes": ["The anisotropy is for 0 K, and includes the dipolar energy. We haven't tested the orbital moments against measurements.", "An element's sites are numbered as they come in the structure.", "The remaining notes are on the crystal's structure and ground state.", "r²SCAN can give a metal moments that are too large, or that the real one lacks, and can choose the wrong order."], "values": {"anisotropy_constant_MJ_per_m3": 0.046, "anisotropy_energy_meV_per_magnetic_atom": 0.017, "easy_axis": "c", "direction_is_clear_of_the_k_point_error": false, "orbital_moments_μB": {"spins along c": {"Fe": 0.034, "Al1": -0.002}, "spins along a": {"Fe": 0.031, "Al1": 0.0}}}, "structure": {"cell": {"a": 7.417, "c": 7.502}, "sites": [["Fe", "6h", 0.1207, 0.2414, 0.25], ["Al", "6h", 0.4579, 0.9158, 0.25], ["Al", "12k", 0.2004, 0.4008, 0.5634], ["Si", "2a", 0, 0, 0]], "relaxed_in": "r²SCAN", "starting_structure": "a guess, made by putting other elements into another crystal's structure, and relaxing or resizing it with learned potentials"}, "ground_state": {"method": "r²SCAN", "program": "dft", "energy_above_hull_meV_per_atom": 0, "magnetic_order": "antiferromagnetic"}, "notes_on_the_results": {"notes": ["In the calculated order, spins are parallel out to 2.69 Å, and opposed in all of the Fe–Fe pairs at 4.06 Å and in none at 4.73 Å. The real crystal's pattern can be another.", "Spin–orbit coupling is added to the collinear state by second variation. In r²SCAN the spin moments within atomic spheres are Fe ±1.32 μB.", "The easy axis comes out as c. Spins at right angles to it, along a, cost 0.0173 meV per magnetic atom more, so K = 0.046 MJ/m³, to within about 0.040 from the k-points and how they are summed. K is too near its error, so which direction is easier isn't settled.", "In meV per magnetic atom, the energy along a less that along c is made of +0.0320 from spin–orbit coupling in second variation with smearing, −0.0008 from removing the smearing and −0.0140 from the dipolar fields between the atoms (without a sample's shape). Half the change in each element's spin–orbit energy is Fe +0.0302, Al +0.0023, Si −0.0009. That splits what two elements cause together equally between them, and would add up to the first part if second order were exact.", "Orbital moments are means over a site's atoms, projected on orthogonalised (Löwdin) atomic orbitals, in second variation, and positive where parallel to the atom's spin.", "The dipolar part is summed over the spin density of the run without spin–orbit coupling. It leaves out each atom's field on itself, taking an atom to be all the points that lie nearest to it. With touching spheres as the atoms, it would be −0.0143 meV per magnetic atom, in place of −0.0140.", "In its projected form, r²SCAN sees the spin density only along the direction that is being tested, so a tilt of the spins away from that direction has no exchange field. Symmetry lets the spins cant when they lie along some of these directions. The projected form leaves out the energy of that canting, which can exceed the whole anisotropy, and reverse its sign.", "The finest k-mesh has 1,000 points. The directions' energies are summed on it by tetrahedra, which have no smearing but converge more slowly with the k-mesh. The density, the spin and orbital moments and the elements' shares have a Gaussian smearing of 0.1 eV. The PAW data and the cutoff, of 561 eV, are the defaults of the DFT code."]}, "run_times": {"this_property": ["r²SCAN single point (26 atoms, 5×5×5 k-mesh, spin-polarised): 31 s on 4 vCPUs (Intel Xeon).", "NumPy and SciPy, dipolar sum over the spin density: 19 s on 4 vCPUs (Intel Xeon).", "r²SCAN single point with force-theorem magnetic anisotropy, continued from the converged state (26 atoms, 5×5×5 k-mesh, 10×10×10 k-mesh for the non-self-consistent bands, spin-polarised): 5.3 min on 4 vCPUs (Intel Xeon).", "Together these used 24 vCPU-minutes."]}}